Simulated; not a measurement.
{"series": "Adsorption of the hydrides of group 15 on Si(111), with one H on each top Si atom, beyond DFT", "what_changes": "the element", "about": "These values are gathered from the members' own records, and the series may have further members that aren't given here. A pair of members is compared in the methods that have both. The methods disagree on it if two put it in opposite orders, each by more than any stated margin, and it's otherwise too close to tell if one is within that margin. Signs are counted likewise. A percentage is null where the mean size is within the margin. Agreement between methods doesn't show that they're right.", "quantities": [{"quantity": "adsorption energy, in eV", "methods_and_checks": ["Plane-wave PAW DFT, with one adsorbate in a periodic slab's cell. A learned potential proposed the poses, r²SCAN+rVV10 relaxed the best, and the other functionals took its lowest structure, which they relaxed again on metals and left as it was elsewhere, so another form may be lower in them. Each value is for the lowest structure found in which the adsorbate stays whole, counted from the clean slab and the free adsorbate, and is negative for binding. A member that reacted in every start, or in effect in its lowest structure, is missing. Reactions weren't searched for and no barrier was calculated, so a member with no remark on a lower product may be only metastable too. Members can also differ in their cell, as each one's coverage shows, and unlike surfaces in their slab's thickness and in how fully they're ended. The methods beyond DFT are single points on r²SCAN+rVV10's structures. The RPA takes the whole slab and PBEsol's orbitals, and rSE adds renormalised single excitations. A CCSD(T)-corrected value is RPA+rSE's on the slab, or failing that r²SCAN+rVV10's, plus CCSD(T)'s difference from it on a capped cluster."], "members": [{"member": "NH3", "note": "0.9 per nm²; no bond to the surface; in r²SCAN+rVV10 its class is unchecked against measurements; in CCSD(T) its class is unchecked against measurements", "CCSD(T)-corrected": -0.12, "RPA+rSE": -0.14, "RPA": -0.06, "r²SCAN+rVV10": -0.13, "rev-vdW-DF2": -0.12, "RPBE-D3": -0.1, "HSE06-D3": -0.13, "ωB97M-V": -0.17}, {"member": "PH3", "note": "0.9 per nm²; no bond to the surface; in r²SCAN+rVV10 its class is unchecked against measurements; in CCSD(T) its class is unchecked against measurements", "CCSD(T)-corrected": -0.13, "RPA+rSE": -0.13, "RPA": -0.1, "r²SCAN+rVV10": -0.12, "rev-vdW-DF2": -0.14, "RPBE-D3": -0.14, "HSE06-D3": -0.2, "ωB97M-V": -0.16}], "agreement": {"margin": 0.05, "all methods": {"on_each_member's_sign": {"agree": 2, "disagree": 0}, "on_each_pair's_order": {"agree": 0, "disagree": 0, "too_close_to_tell": 1}}, "RPA+rSE against CCSD(T)-corrected": {"on_each_member's_sign": {"agree": 2, "disagree": 0}, "on_each_pair's_order": {"agree": 0, "disagree": 0, "too_close_to_tell": 1}, "mean_difference": -0.01, "mean_absolute_difference_as_percent_of_the_mean_size": 8.0, "mean_absolute_difference_in_changes_between_members_as_percent_of_their_mean_size": null}, "RPA against CCSD(T)-corrected": {"on_each_member's_sign": {"agree": 2, "disagree": 0}, "on_each_pair's_order": {"agree": 0, "disagree": 0, "too_close_to_tell": 1}, "mean_difference": 0.045, "mean_absolute_difference_as_percent_of_the_mean_size": 36.0, "mean_absolute_difference_in_changes_between_members_as_percent_of_their_mean_size": null}, "r²SCAN+rVV10 against CCSD(T)-corrected": {"on_each_member's_sign": {"agree": 2, "disagree": 0}, "on_each_pair's_order": {"agree": 0, "disagree": 0, "too_close_to_tell": 1}, "mean_difference": 0.0, "mean_absolute_difference_as_percent_of_the_mean_size": 8.0, "mean_absolute_difference_in_changes_between_members_as_percent_of_their_mean_size": null}, "rev-vdW-DF2 against CCSD(T)-corrected": {"on_each_member's_sign": {"agree": 2, "disagree": 0}, "on_each_pair's_order": {"agree": 0, "disagree": 0, "too_close_to_tell": 1}, "mean_difference": -0.005, "mean_absolute_difference_as_percent_of_the_mean_size": 4.0, "mean_absolute_difference_in_changes_between_members_as_percent_of_their_mean_size": null}, "RPBE-D3 against CCSD(T)-corrected": {"on_each_member's_sign": {"agree": 2, "disagree": 0}, "on_each_pair's_order": {"agree": 0, "disagree": 0, "too_close_to_tell": 1}, "mean_difference": 0.005, "mean_absolute_difference_as_percent_of_the_mean_size": 12.0, "mean_absolute_difference_in_changes_between_members_as_percent_of_their_mean_size": null}, "HSE06-D3 against CCSD(T)-corrected": {"on_each_member's_sign": {"agree": 2, "disagree": 0}, "on_each_pair's_order": {"agree": 0, "disagree": 0, "too_close_to_tell": 1}, "mean_difference": -0.04, "mean_absolute_difference_as_percent_of_the_mean_size": 32.0, "mean_absolute_difference_in_changes_between_members_as_percent_of_their_mean_size": null}, "ωB97M-V against CCSD(T)-corrected": {"on_each_member's_sign": {"agree": 2, "disagree": 0}, "on_each_pair's_order": {"agree": 0, "disagree": 0, "too_close_to_tell": 1}, "mean_difference": -0.04, "mean_absolute_difference_as_percent_of_the_mean_size": 32.0, "mean_absolute_difference_in_changes_between_members_as_percent_of_their_mean_size": null}}}]}